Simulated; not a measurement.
{"property": "segregation of a dopant, solute or vacancy to a planar fault", "host": "GaP", "host_structure": "zinc-blende", "fault": "antiphase boundary on (1 1 0)", "guest": "interstitial Na, at a charge of +1", "series": ["Interstitials at the antiphase boundary on (1 1 0) in zinc-blende GaP"], "definition": "A segregation energy is that of the cell with the guest at a site, less that with it at the reference, 8.7 Å from the fault's middle. A negative one means that the fault binds the guest. The two elements change places across the boundary, so that as built like atoms bond, as many of each. As the clean fault relaxed, its two sides moved 0.4 Å sideways from the ideal structure's. The cell has a uniform background of opposite charge, and no free carriers. The record is for this charge alone, which needn't be the stable one.", "method": "r²SCAN in VASP 6.6.1, with plane waves and PAW, in a fixed periodic cell of 216 sites, in which the faults lie 17 Å apart and the guest 10.9 Å from its images. The learned potential PET-MAD, which knows no charge, relaxed 39 starts, in the empty spheres and bonds near the fault and far from it. r²SCAN relaxed every atom from 21 starts, among them the potential's lowest forms, shaken and without symmetry. It took the PAW files P, Ga and Na_pv, and our own optimiser moved the atoms. Any Bader charges are critic2's, on VASP's grid, and any moments are within the PAW spheres. The plane waves had a cutoff of 350 eV, with Gaussian smearing of 0.01 eV, and energies are taken to zero width. The k-mesh was 2×2×1, shifted off Γ. Each final structure was run with and without spin, unless it had closed shells and a gap of over 0.4 eV, and the lower state kept. HSE06 and PBEsol repeated the main sites as single points on r²SCAN's structures, at 350 and 350 eV. The structures were scaled by 1.001 for PBEsol, which brings the pure host to that functional's own volume. HSE06 began from r²SCAN's spin, at the one k-point (¼, ¼, ¼) and with a coarser grid for the orbitals, and its energies add r²SCAN's change from those to its own mesh and grid. There is no spin–orbit coupling, and no vibration or temperature. Neighbours are listed out to 2.89 Å, or to 1.22 times the nearest one's distance if that is more. The clean fault's and the perfect crystal's values are from smaller cells, with their own meshes and cutoffs. VASP's warning BRMIX is harmless where it comes from starting a charged cell with neutral atoms' densities.", "known_errors": "No segregation energy has been checked against a measurement. Wider or longer cells moved ten guests' energies by 0.003 eV (3%) on average, and at most by 0.019. A search with about three times the starts, and harder shakes, changed one of 32 cases drawn at random by over 0.01 eV: an interstitial H, by 0.08. None of those guests had a lone pair. Any checks and tests that are quoted were made in another program, our DFT code, on like cells. On 33 cases in semiconductors, the two programs' segregation energies differed on average by 0.005 eV (2%) in r²SCAN and 0.004 (2%) in HSE06, and at most by 0.04 of 1.5 eV.", "segregation_energy_on_the_lowest_site_found_in_the_fault's_own_layers_eV": {"r2SCAN": -0.03, "HSE06": -0.038, "PBEsol": -0.01}, "agreement": "A method is within 0.01 of zero, so the sign is unsure. They span 0.028, or 108% of their mean size.", "lowest_site_near_the_fault": {"height_ang": 2.86, "segregation_energy_eV": {"r2SCAN": -0.103, "HSE06": -0.102, "PBEsol": -0.098}}, "sites": [{"height_ang": -0.96, "segregation_energy_eV": {"r2SCAN": -0.03, "HSE06": -0.038, "PBEsol": -0.01}, "r2SCAN": {"neighbours_ang": "2 Ga at 2.537, 1 Ga at 2.547, 1 P at 2.580, 1 P at 2.754, 1 P at 2.774, 2 P at 2.782, 2 Ga at 2.803", "bader_charge_e": 0.8, "gap_on_a_mesh_that_misses_the_band_edges_eV": 1.41}}, {"height_ang": -1.03, "segregation_energy_eV": {"r2SCAN": 0.225}, "r2SCAN": {"neighbours_ang": "2 P at 2.490, 1 Ga at 2.492, 1 P at 2.495, 1 Ga at 2.779, 2 Ga at 2.804, 2 P at 2.814, 1 Ga at 2.871", "bader_charge_e": 0.8, "gap_on_a_mesh_that_misses_the_band_edges_eV": 1.38}}, {"height_ang": 2.86, "segregation_energy_eV": {"r2SCAN": -0.103, "HSE06": -0.102, "PBEsol": -0.098}, "r2SCAN": {"neighbours_ang": "2 Ga at 2.572, 1 Ga at 2.594, 1 Ga at 2.615, 1 P at 2.744, 2 P at 2.750, 2 P at 2.771, 1 P at 2.776", "bader_charge_e": 0.8, "gap_on_a_mesh_that_misses_the_band_edges_eV": 1.4}}, {"height_ang": -2.89, "segregation_energy_eV": {"r2SCAN": 0.218}, "r2SCAN": {"neighbours_ang": "1 P at 2.456, 1 P at 2.475, 2 P at 2.485, 1 Ga at 2.820, 3 Ga at 2.847, 2 Ga at 2.855", "bader_charge_e": 0.8, "gap_on_a_mesh_that_misses_the_band_edges_eV": 1.42}}, {"height_ang": 4.84, "segregation_energy_eV": {"r2SCAN": 0.009}, "r2SCAN": {"neighbours_ang": "2 Ga at 2.558, 1 Ga at 2.563, 1 Ga at 2.569, 2 P at 2.740, 1 P at 2.746, 3 P at 2.765", "bader_charge_e": 0.8, "gap_on_a_mesh_that_misses_the_band_edges_eV": 1.48}}, {"height_ang": -4.85, "segregation_energy_eV": {"r2SCAN": 0.157}, "r2SCAN": {"neighbours_ang": "3 P at 2.477, 1 P at 2.482, 3 Ga at 2.821, 1 Ga at 2.828, 2 Ga at 2.854", "bader_charge_e": 0.8, "gap_on_a_mesh_that_misses_the_band_edges_eV": 1.49}}, {"height_ang": -6.76, "segregation_energy_eV": {"r2SCAN": 0.166}, "r2SCAN": {"neighbours_ang": "4 P at 2.482, 3 Ga at 2.814, 3 Ga at 2.836", "bader_charge_e": 0.8, "gap_on_a_mesh_that_misses_the_band_edges_eV": 1.56}}, {"height_ang": -8.7, "role": "the reference", "stands_at_eV": 0.0, "r2SCAN": {"neighbours_ang": "2 Ga at 2.558, 2 Ga at 2.569, 1 P at 2.745, 3 P at 2.752, 1 P at 2.757, 1 P at 2.767", "bader_charge_e": 0.8, "gap_on_a_mesh_that_misses_the_band_edges_eV": 1.63}}, {"height_ang": -8.7, "segregation_energy_eV": {"r2SCAN": 0.166}, "r2SCAN": {"neighbours_ang": "3 P at 2.476, 1 P at 2.482, 2 Ga at 2.825, 2 Ga at 2.833, 2 Ga at 2.839", "bader_charge_e": 0.8, "gap_on_a_mesh_that_misses_the_band_edges_eV": 1.63}}], "clean_fault_r2SCAN": {"energy_mJ_per_m2": 569, "expansion_along_the_normal_ang": 0.016, "volume_for_each_site_ang3": 20.44}, "perfect_crystal_r2SCAN": {"space_group": "F-43m (216)", "unstrained_cell_to_which_the_indices_refer": {"a_ang": 5.466, "b_ang": 5.466, "c_ang": 5.466, "alpha": 90.0, "beta": 90.0, "gamma": 90.0}, "bulk_modulus_at_fixed_shape_and_sites_GPa": 91, "unstrained_gap_on_its_own_denser_mesh_eV": 1.9}, "structures_r2SCAN": {"about": "The atoms are those nearest the guest, in Å from it, with z along the fault's normal.", "cell_ang": [[0.0, 10.933, 0.0], [-11.596, 0.0, 0.0], [0.0, 0.0, 34.819]], "at_a_height_of_-0.96_ang": ["Na 0.000 0.000 0.000", "Ga 2.106 1.412 0.049", "Ga -2.108 1.411 0.049", "Ga -0.001 -1.398 -2.129", "P 0.000 -1.681 1.958", "P -0.001 2.754 0.005", "P -0.001 -2.774 -0.020", "P 1.940 0.075 -1.993", "P -1.941 0.074 -1.993", "Ga -2.013 -0.217 1.940", "Ga 2.012 -0.217 1.940", "P -0.001 3.832 1.933"], "at_the_reference": ["Na 0.000 0.000 0.000", "Ga 2.082 -1.484 -0.003", "Ga -2.084 -1.484 -0.003", "Ga -0.002 1.466 2.107", "Ga -0.002 1.465 -2.113", "P -0.002 2.745 -0.004", "P 1.947 -0.013 1.944", "P -1.950 -0.013 1.942", "P 1.946 -0.013 -1.949", "P -1.949 -0.014 -1.949", "P -0.001 -2.767 -0.004"]}, "run_times": ["r²SCAN relaxation of the perfect crystal, in VASP (2 atoms): 101 s on 16 vCPUs (AMD EPYC).", "a search of a boundary's structures on the learned potential PET-MAD (36 atoms): 53 s on 16 vCPUs (AMD EPYC).", "r²SCAN relaxation of a fault, with single points of it and of the perfect crystal, in VASP (36 atoms): 2,203 s on 32 vCPUs (AMD EPYC).", "a search of a guest's sites and forms on the learned potential PET-MAD (216 atoms): 306 s on 16 vCPUs (AMD EPYC).", "r²SCAN runs of the wide cell without a guest, in VASP, 2 runs (216 atoms): 461 to 2,933 s each on 32 vCPUs (AMD EPYC).", "r²SCAN relaxation and single point of a guest at one site, in VASP, 21 runs (217 atoms): 1,738 to 6,846 s each on 32 vCPUs (AMD EPYC, Intel Xeon).", "HSE06 single points on r²SCAN's structures, in VASP, 3 runs (217 atoms): 2,505 to 3,019 s each on 32 vCPUs (AMD EPYC).", "PBEsol search for the perfect crystal's volume, in VASP (2 atoms): 11 s on 16 vCPUs (AMD EPYC).", "PBEsol single points on r²SCAN's structures, in VASP, 3 runs (217 atoms): 243 to 274 s each on 32 vCPUs (AMD EPYC, Intel Xeon)."]}